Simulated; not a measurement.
{"formula": "Hf2IrPd", "space_group": "C2/m", "property": "Bader charges", "method": {"name": "r²SCAN, with Bader's analysis of the density", "program": "our DFT code", "known_error": "In our tests on over 100 crystals, our DFT code's and VASP's mean charges of an element differed by 0.01 e in the median, and by about 0.3 e at most, in perchlorates, where our DFT code's match a calculation with all the electrons."}, "notes": ["A Bader charge is not an oxidation state: in a salt it's usually smaller, and in an alloy it also counts how the atoms share the space.", "Our own script averages the atoms' charges, and gives any maximum of the density on a bond between two like atoms of a non-metal or metalloid to those atoms.", "Electrons between the atoms, as in an electride, count as an atom's unless the density has a maximum there.", "The values leave out spin–orbit coupling."], "caution": "The crystal's structure or ground state is in some doubt; see the notes after the results.", "structure": {"cell": {"a": 13.49, "b": 3.235, "c": 8.821, "beta": 130.72}, "sites": [["Hf", "4i", 0.1381, 0, 0.2557], ["Hf", "4i", 0.1465, 0, 0.7783], ["Ir", "4i", 0.409, 0, 0.0357], ["Pd", "4i", 0.4088, 0, 0.5327]], "relaxed_in": "r²SCAN", "starting_structure": "a guess, made by putting other elements into another crystal's structure, and relaxing or resizing it with learned potentials"}, "values": {"mean_charges_e": {"Hf": 1.71, "Ir": -1.96, "Pd": -1.45}, "mean_basin_volumes_Å3": {"Hf": 13.6, "Ir": 23.5, "Pd": 22.3}}, "ground_state": {"method": "r²SCAN", "program": "our DFT code", "energy_above_hull_meV_per_atom": 0, "magnetic_order": "none"}, "notes_on_the_results": {"notes": ["The remaining notes are on the crystal's structure and ground state.", "Learned potentials relaxed some other structures of this formula and put them higher, and DFT didn't calculate them, so one may still be lower."]}, "run_times": {"this_property": ["Our DFT code, r²SCAN single point with Bader charges (8 atoms, 648 k-points): 20 s on 16 vCPUs (AMD EPYC)."]}}